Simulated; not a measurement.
{"material": "P4/mmm Sr₂Nb₅O₉(001) on F-43m NbFeSb(100)", "family": "metals on semiconductors and insulators", "design": {"substrate": "NbFeSb", "film": "Sr2Nb5O9", "fit": 1}, "method": "One abrupt interface between two stoichiometric slabs in vacuum, at 0 K, with the film strained to the substrate. Indices are on the axes of each space group's standard setting. Each crystal was relaxed beforehand in r²SCAN+rVV10 in VASP. The learned potential PET-MAD ranked its faces and endings, and with D3 chose the arrangement, and but for magnetic metals and some other magnets set the film's thinning and inner displacements and each slab's far face, which DFT holds as they are. r²SCAN+rVV10 in our DFT code (PAW, 480 eV, dipole correction) relaxed up to 6 Å on each side of the interface, and the same atoms of each slab alone, for up to three pairs of endings. The values are those of the pair with the highest work of separation less the cost of its two cuts, which is the potential's less what the bare slabs gain in DFT. Band edges are those of the unstrained bulk crystals in HSE06, plus any spin–orbit shift from r²SCAN in VASP, lined up by the atoms' potentials in each slab's middle, and followed to the interface along any field there.", "check_against_measurements": {"summary": "The barriers were compared with published measurements on 249 pairs, whatever face was measured and with a pair's two barriers related by its measured gap, and were 0.45 eV off for electrons and 0.53 for holes (root mean square), with the largest misses on wide gaps. Their differences between two substrates under one metal beat predicting none, though for electrons only narrowly without the gaps of over 5 eV, but those between two metals on one substrate didn't: they were 0.44 eV off against 0.38, though 70% of those measured at 0.2 eV or more had the right sign. The works were compared with those of 62 pairs, mostly from liquid drops on ceramics or glass and then raised by 28% (the median by which the solid metals' calculated surface energies exceed their liquids' measured surface tensions), and were 0.76 J/m² too high on average, most of all on nitrides, SiC and diamond, and their differences were worse than predicting none (1.04 against 0.54 J/m²). The dipole is unchecked. Where two metals' barriers were calculated to differ by 0.65 eV or more, the measured difference was typically a third of that, so a ranking of metals is the calculation's, and may not hold in real contacts. The 25 electron barriers that were calculated at 0.6 eV or less, with 1.5 eV or more for holes, were 0.5 eV too low on average. About a fifth of the library was added after this comparison: most of its magnets, ordered alloys and semimetals, every crystal of over 24 atoms, and those with Pr, Nd or a noble gas. Eleven electron barriers with those metals, seven of them Cr's, were then 0.77 eV off, or 0.43 without Cr on BN, which was 2.2 eV too low. Three more were stopped unfinished.", "properties": {"electron barrier": {"bar": "missed, with an error in a change of substrate of 0.63 eV, against a bar of 0.40 and 1.31 for predicting no change", "least_change_taken_as_resolved": "0.65 eV"}, "hole barrier": {"bar": "missed, with an error in a change of substrate of 0.80 eV, against a bar of 0.40 and 1.71 for predicting no change", "least_change_taken_as_resolved": "0.8 eV"}}, "failed": {"a barrier's change between two metals on one substrate": "an error of 0.44 eV, against a bar of 0.40 and 0.38 for predicting no change", "work of separation": "an error in a change of 1.04 J/m², against a bar of 0.45 and 0.54 for predicting no change"}}, "known_limit": "Against measurements of liquid metals on crystals with a gap, this method's works of separation did worse than predicting no change. They are those of ideal, clean faces, and can be many times the measured ones, above all on diamond, SiC and nitrides. Our DFT code often warns that a k-mesh, which is shifted off Γ, lacks the crystal's symmetry. For 107 bulk crystals with that warning, the HSE06 gaps were within 0.1 eV of VASP's. Its effect on the slabs is untested.", "warnings": ["Nothing tests how far the two crystals would react in time, or whether this interface could be grown. Other faces, endings or oxygen contents can give very different values."], "caution": "Some of these results are doubtful; see the notes after them.", "substrate": {"formula": "NbFeSb", "space_group": "F-43m", "lattice_lengths_A": [5.91, 5.91, 5.91], "face": "(100)", "cells_in_the_ending": 2, "outer_planes_before_relaxing": "Fe, Nb₂Sb₂ at 1.5 Å, Fe₂ at 3.0 Å", "on_the_relaxed_bare_face": "each element's outermost atom lies at a depth of 0.0 Å for Fe, 1.0 Å for Sb and 1.2 Å for Nb", "hse06_gap_eV": 1.26, "r2scan_rvv10_gap_without_spin_orbit_coupling_eV": 0.75, "spin_orbit_coupling_included": true, "bare_ionisation_energy_eV": 4.52, "bare_electron_affinity_eV": 3.26}, "film": {"formula": "Sr2Nb5O9", "space_group": "P4/mmm", "lattice_lengths_A": [4.14, 4.14, 12.001], "face": "(001)", "cells_in_the_ending": 1, "outer_planes_before_relaxing": "NbO₂, Nb₂O at 2.1 Å", "on_the_relaxed_bare_face": "each element's outermost atom lies at a depth of 0.0 Å for O, 0.1 Å for Nb and 5.9 Å for Sr", "note": "The lattice lengths are the unstrained crystal's, and the bare levels the strained film's.", "bare_work_function_eV": 3.03}, "fit": "2 cells of Sr₂Nb₅O₉(001) on 2 of NbFeSb(100), with [1-10] along [001], in 34.9 Å² and 80 atoms; the film is strained by +0.9% and +0.9% in the plane and −0.4% along its normal", "values": {"electron_barrier_eV": 0.13, "hole_barrier_eV": 1.13, "work_of_separation_J_per_m2": 1.94, "shortest_distance_across_A": 1.85, "interface_dipole_eV": -0.36}, "standard_errors": {}, "definitions": {"electron_barrier_eV": "The substrate's conduction edge less the Fermi level.", "hole_barrier_eV": "The Fermi level less the substrate's valence edge.", "work_of_separation_J_per_m2": "The energy to part the interface into two relaxed slabs, with the film still strained.", "shortest_distance_across_A": "The shortest distance between an atom of the substrate and one of the film.", "interface_dipole_eV": "How far joining raises the film's levels against the substrate's, from where a common vacuum level puts them."}, "search": ["the learned potential PET-MAD, with D3's dispersion, relaxed 32 placings of 2 pairs of endings, and has a work of separation of 1.78 J/m² for this one", "NbFeSb(100) is made neutral by a partly filled outer plane, and ends, before relaxing and in 2 cells of its face, in Fe, Nb₂Sb₂ at 1.5 Å, Fe₂ at 3.0 Å", "Sr₂Nb₅O₉ ends, before relaxing and in one cell of its face, in NbO₂, Nb₂O at 2.1 Å"], "other_endings": ["in the same DFT with Sr₂Nb₅O₉ ending in SrO, NbO₂ at 2.0 Å, which ranks 0.20 J/m² behind: electron barrier 0.53 eV, hole barrier 0.73 eV, dipole −2.69 eV and work of separation 1.74 J/m², with a bare work function of 1.10 eV for Sr₂Nb₅O₉ and O–Fe nearest across (its joined cell's furthest atom, of O, moved 0.49 Å; less sure, for states deep in a bare slab's gap)"], "bonding": "shortest distance across 1.85 Å (O–Fe, the film's atom first); contacts within 1.17 times their covalent radii and 0.7 Å of both atoms' shortest: O–Fe 2.9 per nm² at 1.85 Å, Nb–Sb 5.7 per nm² at 2.95–2.96 Å", "structure": {"cell_A": [[4.179, 4.179, 0.0], [-4.179, 4.179, 0.0], [0.0, 0.0, 48.0]], "symbols": "Fe Nb Sb Nb Sb Fe Fe Nb Sb Nb Sb Fe Fe Nb Sb Nb Sb Fe Fe Nb Sb Nb Sb Fe Fe Nb Sb Nb Sb Fe Fe Nb Sb Nb Sb Fe Fe Nb Sb Nb Sb Fe Fe Nb Sb Nb Sb Fe Sr O Nb O O O Sr O O Nb Nb Nb O Nb O O Sr O Nb O O O Sr O O Nb Nb Nb O Nb O O", "substrate_atoms": 48, "positions_from_the_learned_potential_A": [[2.09, 4.18, 6.53], [2.09, 2.29, 7.85], [-0.23, 4.18, 7.53], [2.09, 6.07, 7.85], [-3.96, 4.18, 7.53], [-0.0, 2.09, 9.21], [0.0, 6.27, 9.21], [-4.17, 4.18, 10.62], [2.09, 6.27, 10.71], [-0.01, 4.18, 10.62], [2.09, 2.09, 10.71], [2.09, 4.18, 12.15], [-2.09, 4.18, 12.15], [-2.09, 6.27, 13.62], [-0.0, 4.18, 13.62], [2.09, 6.27, 13.62], [0.0, 0.0, 13.62], [0.0, 2.09, 15.1], [-0.0, 6.27, 15.1], [-0.0, 0.0, 16.58], [2.09, 6.27, 16.58], [0.0, 4.18, 16.58], [-2.09, 6.27, 16.58], [2.09, 4.18, 18.06], [-2.09, 4.18, 18.06], [-2.09, 6.27, 19.53], [0.0, 4.18, 19.53], [-2.09, 2.09, 19.53], [-4.18, 4.18, 19.53], [-0.0, 2.09, 21.01], [-0.0, 6.27, 21.01], [-0.0, 0.0, 22.49], [-2.09, 2.09, 22.49], [0.0, 4.18, 22.49], [-2.09, 6.27, 22.49], [2.09, 4.18, 23.97], [-2.09, 4.18, 23.97], [2.09, 2.11, 25.45], [-0.01, 4.18, 25.43], [2.09, 6.26, 25.45], [-4.17, 4.18, 25.42], [-0.0, 2.09, 26.91], [-0.0, 6.27, 26.91], [-4.05, 4.19, 28.31], [2.09, 6.11, 28.47], [-0.13, 4.19, 28.31], [2.08, 2.26, 28.46], [-2.09, 4.19, 29.61], [-3.93, 4.15, 41.13], [1.93, 6.23, 41.47], [-1.98, 2.06, 39.54], [-1.95, 4.15, 39.55], [0.05, 6.24, 39.53], [2.08, 6.24, 37.6], [0.03, 8.31, 37.36], [-2.08, 4.14, 35.67], [0.0, 6.23, 35.68], [2.1, 6.23, 35.5], [-2.08, 4.11, 33.53], [0.05, 6.22, 33.49], [0.01, 8.32, 33.6], [2.1, 6.17, 31.45], [-2.09, 4.14, 31.46], [0.0, 6.23, 31.45], [0.25, 4.15, 41.13], [1.93, 2.05, 41.47], [-1.98, 6.24, 39.54], [2.22, 4.15, 39.55], [0.05, 2.06, 39.53], [-2.1, 6.24, 37.6], [0.03, 4.13, 37.36], [2.1, 4.14, 35.7], [0.01, 2.05, 35.68], [-2.08, 6.23, 35.51], [2.1, 4.17, 33.54], [-0.03, 2.05, 33.49], [0.01, 4.14, 33.6], [2.1, 2.11, 31.41], [2.1, 4.14, 31.48], [0.01, 2.05, 31.45]], "relaxed_positions_A": [[2.09, 4.18, 6.53], [2.09, 2.29, 7.85], [-0.23, 4.18, 7.53], [2.09, 6.07, 7.85], [-3.96, 4.18, 7.53], [-0.0, 2.09, 9.21], [0.0, 6.27, 9.21], [-4.17, 4.18, 10.62], [2.09, 6.27, 10.71], [-0.01, 4.18, 10.62], [2.09, 2.09, 10.71], [2.09, 4.18, 12.15], [-2.09, 4.18, 12.15], [-2.09, 6.27, 13.62], [0.0, 4.18, 13.62], [2.09, 6.27, 13.62], [0.0, 0.0, 13.62], [0.0, 2.09, 15.1], [0.0, 6.27, 15.1], [0.0, 0.0, 16.58], [2.09, 6.27, 16.58], [0.0, 4.18, 16.58], [-2.09, 6.27, 16.58], [2.09, 4.18, 18.06], [-2.09, 4.18, 18.06], [-2.09, 6.27, 19.53], [0.0, 4.18, 19.53], [-2.09, 2.09, 19.53], [-4.18, 4.18, 19.53], [0.0, 2.09, 21.01], [0.0, 6.27, 21.01], [0.0, 0.0, 22.49], [-2.09, 2.09, 22.49], [0.0, 4.18, 22.49], [-2.09, 6.27, 22.49], [2.09, 4.18, 23.97], [-2.09, 4.18, 23.97], [2.09, 2.09, 25.45], [-0.0, 4.18, 25.43], [2.09, 6.26, 25.45], [-4.18, 4.18, 25.43], [-0.0, 2.09, 26.91], [-0.0, 6.27, 26.91], [-4.06, 4.18, 28.34], [2.09, 6.11, 28.45], [-0.13, 4.18, 28.34], [2.09, 2.24, 28.45], [-2.09, 4.17, 29.61], [-3.93, 4.17, 41.11], [1.92, 6.25, 41.45], [-1.98, 2.08, 39.52], [-1.96, 4.17, 39.53], [0.05, 6.26, 39.51], [2.08, 6.26, 37.58], [0.03, 8.33, 37.34], [-2.08, 4.16, 35.66], [0.0, 6.25, 35.65], [2.09, 6.24, 35.48], [-2.08, 4.16, 33.52], [0.01, 6.25, 33.47], [0.01, 8.34, 33.53], [2.09, 6.2, 31.4], [-2.08, 4.16, 31.46], [0.0, 6.25, 31.44], [0.25, 4.17, 41.11], [1.92, 2.07, 41.45], [-1.98, 6.26, 39.52], [2.22, 4.17, 39.53], [0.05, 2.08, 39.51], [-2.1, 6.26, 37.58], [0.03, 4.15, 37.34], [2.1, 4.16, 35.69], [0.0, 2.07, 35.65], [-2.09, 6.25, 35.48], [2.1, 4.16, 33.53], [0.01, 2.07, 33.47], [0.0, 4.16, 33.53], [2.1, 2.11, 31.41], [2.1, 4.16, 31.47], [0.0, 2.07, 31.44]], "largest_force_eV_per_A": 0.079}, "notes_on_the_results": {"warnings": ["The slab of NbFeSb carries a field, by which its levels are put 0.20 eV lower at the interface than in its middle. The values are less sure for that.", "Alone, the slab of NbFeSb has states deep in its gap, as a face that isn't fully reconstructed does. Its bare levels, the dipole and the work may therefore be far from a real surface's, and so may the line-up where the crystals hardly bond."]}, "run_times": ["structure search with the learned potential PET-MAD and D3 (80 atoms): 192 s on 16 vCPUs (AMD EPYC).", "r²SCAN+rVV10 potentials and edges of a bulk crystal in our DFT code (3 atoms): 3 s on 16 vCPUs (AMD EPYC).", "HSE06 band edges of a bulk crystal in our DFT code (3 atoms): 11 s on 16 vCPUs (AMD EPYC).", "r²SCAN+rVV10 relaxation of a slab in our DFT code, 5 runs (32 to 80 atoms): 59 to 416 s each on 16 vCPUs (AMD EPYC, Intel Xeon).", "r²SCAN+rVV10 single point of a slab in our DFT code, 5 runs (32 to 80 atoms): 45 to 308 s each on 16 vCPUs (AMD EPYC, Intel Xeon)."]}